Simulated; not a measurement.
{"material": "amorphous Si₈₇Sc₁₃ oxide", "family": "silicate, aluminate and oxynitride glasses", "design": {"Al": 0, "Mg": 0, "Sr": 0, "La": 0, "Y": 0, "Sc": 13, "Ta": 0, "Ti": 0, "nitrogen": 0}, "nominal_atomic_percent": {"Si": 29.64, "Sc": 4.43, "O": 65.93}, "method": "One small cell of this glass, which a learned potential quenched from the melt. r²SCAN in the DFT code relaxed the atoms without spin, in a cell whose volume the potential had set, and HSE06 was run on the result. A gap lies between a cell's highest filled and lowest empty levels at Γ, so tail and defect states count. The formation energy is from the elements' crystals and O₂ and N₂ molecules, with no correction. The quench is many orders of magnitude faster than any real melt's, and the glass has no hydrogen or pores, so a deposited film may be denser or lighter. This composition may crystallise or unmix when it is really melted.", "check_against_measurements": "None of these values has been checked against measurements.", "atoms_in_the_cell": {"O": 54, "Sc": 4, "Si": 24}, "shows_crystalline_order": false, "formation_energy_ev_per_atom": -3.002, "r2scan_gap_ev": 4.401, "hse06_gap_ev": 5.697, "relaxation": {"converged": true, "steps": 9, "energy_change_ev": -0.126, "largest_force_left_ev_per_angstrom": 0.021}, "structure_from_the_learned_potential": {"cubic_cell_side_angstrom": 10.691, "positions_angstrom": {"O": [[1.997, 8.543, 6.073], [4.8, 10.583, 0.917], [1.761, 0.199, 7.136], [0.162, 3.607, 1.491], [1.501, 8.79, 8.731], [2.582, 2.943, 2.757], [2.431, 1.31, 4.835], [3.121, 4.433, 0.465], [9.955, 5.75, 3.327], [4.77, 5.309, 4.161], [2.718, 9.135, 3.547], [9.605, 9.295, 0.702], [8.405, 7.777, 8.018], [0.483, 0.123, 9.889], [0.525, 5.295, 6.908], [8.167, 7.258, 10.622], [5.16, 1.476, 9.429], [1.882, 2.297, 0.354], [0.929, 7.622, 2.439], [3.542, 7.448, 1.731], [5.812, 5.145, 1.881], [8.557, 0.121, 9.482], [5.596, 5.81, 6.701], [3.044, 3.235, 8.734], [7.135, 5.6, 8.819], [1.732, 5.476, 9.227], [5.874, 3.457, 7.846], [0.189, 3.341, 8.71], [1.451, 6.247, 4.602], [9.01, 7.375, 5.253], [9.696, 1.219, 1.016], [9.786, 5.788, 9.067], [7.592, 1.137, 4.528], [4.501, 5.397, 9.113], [8.674, 2.852, 2.737], [0.316, 1.769, 3.335], [6.726, 1.215, 2.037], [6.349, 0.848, 7.187], [3.979, 1.729, 6.955], [7.037, 9.346, 1.206], [10.293, 9.154, 6.85], [7.671, 9.405, 6.324], [1.933, 9.302, 0.823], [1.311, 3.636, 5.017], [8.498, 7.736, 2.6], [3.051, 0.02, 9.625], [1.8, 5.195, 2.249], [3.984, 10.132, 5.696], [5.696, 9.948, 3.456], [3.115, 5.258, 6.226], [6.348, 3.287, 3.735], [7.397, 5.745, 4.005], [4.251, 7.568, 5.249], [5.499, 9.596, 9.199]], "Sc": [[1.57, 2.004, 9.193], [3.912, 5.605, 1.99], [6.36, 10.549, 5.248], [7.193, 10.03, 8.32]], "Si": [[5.771, 5.051, 8.144], [1.85, 3.566, 1.379], [6.203, 4.845, 3.398], [10.065, 2.343, 2.115], [9.667, 0.043, 10.626], [4.668, 0.022, 10.007], [8.698, 6.673, 3.797], [8.383, 6.564, 9.162], [1.769, 9.781, 10.006], [3.229, 8.794, 5.04], [5.332, 1.938, 7.872], [7.348, 2.084, 3.268], [1.575, 5.074, 5.715], [4.422, 5.997, 5.62], [6.05, 10.413, 1.963], [8.904, 8.352, 6.536], [2.328, 8.408, 2.12], [0.812, 6.159, 3.106], [8.321, 8.374, 1.122], [1.171, 9.314, 7.211], [1.659, 2.423, 3.985], [3.11, 4.629, 9.499], [3.028, 0.714, 6.182], [0.358, 4.919, 8.499]]}}, "structure_relaxed_by_dft": {"cubic_cell_side_angstrom": 10.691, "positions_angstrom": {"O": [[1.993, 8.509, 6.054], [4.792, 10.609, 0.934], [1.746, 0.172, 7.086], [0.163, 3.631, 1.497], [1.512, 8.78, 8.708], [2.59, 2.968, 2.741], [2.455, 1.306, 4.799], [3.112, 4.436, 0.469], [9.953, 5.76, 3.334], [4.796, 5.275, 4.19], [2.727, 9.139, 3.535], [9.596, 9.283, 0.754], [8.41, 7.714, 7.959], [0.49, 0.083, 9.921], [0.532, 5.296, 6.927], [8.153, 7.291, 10.564], [5.126, 1.503, 9.429], [1.86, 2.302, 0.363], [0.925, 7.629, 2.472], [3.566, 7.421, 1.794], [5.842, 5.203, 1.908], [8.572, 0.105, 9.524], [5.589, 5.857, 6.728], [3.013, 3.251, 8.738], [7.128, 5.575, 8.823], [1.734, 5.495, 9.239], [5.815, 3.475, 7.811], [0.208, 3.345, 8.736], [1.446, 6.226, 4.611], [8.992, 7.437, 5.202], [9.72, 1.208, 1.051], [9.781, 5.766, 9.081], [7.585, 1.144, 4.508], [4.491, 5.403, 9.127], [8.682, 2.867, 2.738], [0.319, 1.805, 3.35], [6.781, 1.198, 1.999], [6.333, 0.892, 7.191], [3.947, 1.706, 6.95], [7.016, 9.342, 1.173], [10.293, 9.131, 6.844], [7.676, 9.442, 6.359], [1.973, 9.222, 0.793], [1.355, 3.629, 5.042], [8.423, 7.688, 2.561], [3.051, 0.001, 9.625], [1.792, 5.212, 2.256], [3.972, 10.114, 5.689], [5.738, 9.966, 3.457], [3.12, 5.269, 6.244], [6.342, 3.266, 3.692], [7.425, 5.706, 4.051], [4.24, 7.547, 5.201], [5.526, 9.641, 9.221]], "Sc": [[1.564, 2.006, 9.22], [3.924, 5.574, 1.999], [6.384, 10.575, 5.236], [7.195, 10.116, 8.341]], "Si": [[5.751, 5.062, 8.152], [1.837, 3.59, 1.372], [6.225, 4.84, 3.408], [10.078, 2.366, 2.118], [9.682, 0.021, 10.669], [4.663, 0.048, 10.02], [8.689, 6.667, 3.781], [8.381, 6.55, 9.137], [1.775, 9.752, 9.999], [3.223, 8.779, 5.026], [5.286, 1.953, 7.874], [7.362, 2.085, 3.231], [1.584, 5.071, 5.736], [4.425, 5.989, 5.622], [6.066, 10.42, 1.951], [8.884, 8.365, 6.519], [2.331, 8.374, 2.131], [0.81, 6.156, 3.119], [8.291, 8.366, 1.097], [1.172, 9.293, 7.19], [1.673, 2.445, 3.972], [3.1, 4.634, 9.503], [3.016, 0.695, 6.154], [0.366, 4.918, 8.52]]}}, "run_times": ["a learned potential's quench at 7 K/ps in LAMMPS, 4 melts to a run, 4 runs (399 to 402 atoms): 4,146 to 4,238 s each on 4 vCPUs (AMD EPYC).", "a learned potential's quench of 6 small cells in LAMMPS (82 atoms): 272 s on 4 vCPUs (AMD EPYC).", "r²SCAN relaxation, 6 runs (80 to 82 atoms): 15 to 47 s each on 16 vCPUs (AMD EPYC).", "r²SCAN single point, 6 runs (80 to 82 atoms): 7 to 16 s each on 16 vCPUs (AMD EPYC, Intel Xeon).", "HSE06 single point, 6 runs (80 to 82 atoms): 12 to 45 s each on 16 vCPUs (AMD EPYC, Intel Xeon)."]}